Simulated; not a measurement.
{"material": "F-43m BN(110) on F-43m AlP(110)", "family": "junctions of semiconductors and insulators", "design": {"substrate": "AlP", "film": "BN F-43m", "fit": 1}, "method": "One abrupt interface between two stoichiometric slabs in vacuum, at 0 K, with the film strained to the substrate. Indices are on the axes of each space group's standard setting. Each crystal was relaxed beforehand in r²SCAN+rVV10 in VASP. The learned potential PET-MAD ranked its faces and endings, and with D3 chose the arrangement, and but for magnetic metals and some other magnets set the film's thinning and inner displacements and each slab's far face, which DFT holds as they are. r²SCAN+rVV10 in our DFT code (PAW, 480 eV, dipole correction) relaxed up to 6 Å on each side of the interface, and the same atoms of each slab alone, for up to three pairs of endings. The values are those of the pair with the highest work of separation less the cost of its two cuts, which is the potential's less what the bare slabs gain in DFT. Band edges are those of the unstrained bulk crystals in HSE06, plus any spin–orbit shift from r²SCAN in VASP, lined up by the atoms' potentials in each slab's middle, and followed to the interface along any field there.", "check_against_measurements": {"summary": "The valence offsets were compared with published measurements on 103 pairs, whatever face was measured, and the conduction offsets on 40, many of them derived from measured gaps. They were 0.91 and 0.93 eV off (root mean square). Half of the valence offsets were within 0.38 eV, but 19 missed by over 1 eV, and the worst by 3.9 eV. Sorted afterwards, those with a face that is said to be made neutral by a partly filled plane, or with a warning of a field, did no better than predicting no change, and those with a gap of over 6 eV were about 1.2 eV off. The work and the dipole are unchecked. About a fifth of the library was added after this comparison: most of its magnets, ordered alloys and semimetals, every crystal of over 24 atoms, and those with Pr, Nd or a noble gas.", "properties": {"valence offset": {"bar": "missed, with a mean error in a change of 0.92 eV, against a bar of 0.35 and 1.76 for predicting no change", "least_change_taken_as_resolved": "0.95 eV"}, "conduction offset": {"bar": "missed, with a mean error in a change of 0.70 eV, against a bar of 0.35 and 1.42 for predicting no change", "least_change_taken_as_resolved": "0.95 eV"}}}, "known_limit": "Our DFT code often warns that a k-mesh, which is shifted off Γ, lacks the crystal's symmetry. For 107 bulk crystals with that warning, the HSE06 gaps were within 0.1 eV of VASP's. Its effect on the slabs is untested.", "warnings": ["Nothing tests how far the two crystals would react in time, or whether this interface could be grown. Other faces, endings or oxygen contents can give very different values."], "substrate": {"formula": "AlP", "space_group": "F-43m", "lattice_lengths_A": [5.464, 5.464, 5.464], "face": "(110)", "cells_in_the_ending": 1, "outer_planes_before_relaxing": "AlP, AlP at 1.9 Å", "on_the_relaxed_bare_face": "each element's outermost atom lies at a depth of 0.0 Å for P and 0.6 Å for Al", "hse06_gap_eV": 2.27, "r2scan_rvv10_gap_without_spin_orbit_coupling_eV": 1.86, "spin_orbit_coupling_included": false, "bare_ionisation_energy_eV": 6.28, "bare_electron_affinity_eV": 4.02}, "film": {"formula": "BN", "space_group": "F-43m", "lattice_lengths_A": [3.611, 3.611, 3.611], "face": "(110)", "cells_in_the_ending": 1, "outer_planes_before_relaxing": "BN, BN at 1.3 Å, BN at 2.6 Å", "on_the_relaxed_bare_face": "each element's outermost atom lies at a depth of 0.0 Å for N and 0.2 Å for B", "note": "The lattice lengths are the unstrained crystal's, and the bare levels the strained film's.", "hse06_gap_eV": 5.79, "r2scan_rvv10_gap_without_spin_orbit_coupling_eV": 4.96, "spin_orbit_coupling_included": false, "bare_ionisation_energy_eV": 7.99, "bare_electron_affinity_eV": 2.2}, "fit": "9 cells of BN(110) on 4 of AlP(110), with [1-1-4] along [1-10], in 84.4 Å² and 278 atoms; the film is strained by +0.9% and +0.9% in the plane and +0.0% along its normal", "values": {"valence_offset_eV": -1.57, "conduction_offset_eV": 1.95, "work_of_separation_J_per_m2": 0.57, "shortest_distance_across_A": 1.99, "interface_dipole_eV": 0.13, "alignment": "straddling (type I), with the lower conduction edge in AlP and the higher valence edge in AlP"}, "standard_errors": {}, "definitions": {"valence_offset_eV": "The film's valence edge less the substrate's.", "conduction_offset_eV": "The film's conduction edge less the substrate's.", "work_of_separation_J_per_m2": "The energy to part the interface into two relaxed slabs, with the film still strained.", "shortest_distance_across_A": "The shortest distance between an atom of the substrate and one of the film.", "interface_dipole_eV": "How far joining raises the film's levels against the substrate's, from where a common vacuum level puts them."}, "search": ["the learned potential PET-MAD, with D3's dispersion, relaxed 32 placings, and has a work of separation of 0.54 J/m² for this one", "AlP ends, before relaxing and in one cell of its face, in AlP, AlP at 1.9 Å", "BN ends, before relaxing and in one cell of its face, in BN, BN at 1.3 Å, BN at 2.6 Å"], "other_endings": [], "bonding": "shortest distance across 1.99 Å (N–Al, the film's atom first); contacts within 1.17 times their covalent radii and 0.7 Å of both atoms' shortest: N–Al 4.7 per nm² at 1.99–2.07 Å, B–P 4.7 per nm² at 2.02–2.19 Å, B–Al 1.2 per nm² at 2.40 Å", "structure": {"cell_A": [[7.727, 0.0, 0.0], [0.0, 10.927, 0.0], [0.0, 0.0, 46.08]], "symbols": "Al P Al P Al P Al P Al P Al P Al P Al P Al P Al P Al P Al P Al P Al P Al P Al P Al P Al P Al P Al P Al P Al P Al P Al P Al P Al P Al P Al P Al P Al P Al P Al P Al P Al P Al P Al P Al P Al P Al P Al P B N B N B N B N B N B N B N B N B N B N B N B N B N B N B N B N B N B N B N B N B N B N B N B N B N B N B N B N B N B N B N B N B N B N B N B N B N B N B N B N B N B N B N B N B N B N B N B N B N B N B N B N B N B N B N B N B N B N B N B N B N B N B N B N B N B N B N B N B N B N B N B N B N B N B N B N B N B N B N B N B N B N B N B N B N B N B N B N B N B N B N B N B N B N B N B N B N B N B N", "substrate_atoms": 80, "positions_from_the_learned_potential_A": [[1.93, 2.33, 7.67], [7.72, 1.22, 7.06], [7.73, 0.0, 9.09], [1.93, 4.1, 9.18], [1.93, 2.72, 11.12], [0.0, 1.34, 11.08], [0.0, 0.0, 13.03], [1.93, 4.1, 13.03], [1.93, 2.73, 14.96], [0.0, 1.37, 14.96], [0.0, 0.0, 16.89], [1.93, 4.1, 16.89], [1.93, 2.73, 18.82], [0.0, 1.37, 18.82], [7.68, 0.15, 20.83], [1.97, 4.04, 20.79], [1.97, 2.75, 22.8], [0.02, 1.44, 22.91], [0.51, 10.54, 24.43], [1.74, 4.35, 24.63], [1.93, 7.79, 7.67], [7.72, 6.69, 7.06], [7.73, 5.47, 9.09], [1.93, 9.56, 9.18], [1.93, 8.18, 11.12], [0.0, 6.81, 11.08], [0.0, 5.46, 13.03], [1.93, 9.56, 13.03], [1.93, 8.2, 14.96], [0.0, 6.83, 14.96], [0.0, 5.46, 16.89], [1.93, 9.56, 16.89], [1.93, 8.2, 18.82], [0.0, 6.83, 18.82], [0.02, 5.37, 20.7], [1.84, 9.7, 20.66], [1.86, 8.2, 22.41], [0.01, 6.72, 22.62], [7.11, 5.38, 24.46], [2.38, 9.14, 24.46], [5.79, 2.33, 7.67], [3.86, 1.22, 7.06], [3.86, 0.0, 9.09], [5.79, 4.1, 9.18], [5.8, 2.72, 11.12], [3.86, 1.34, 11.08], [3.86, 0.0, 13.03], [5.8, 4.1, 13.03], [5.8, 2.73, 14.96], [3.86, 1.37, 14.96], [3.86, 0.0, 16.89], [5.8, 4.1, 16.89], [5.8, 2.73, 18.82], [3.86, 1.37, 18.82], [3.85, 0.02, 20.76], [5.83, 4.0, 20.82], [5.67, 2.73, 22.85], [3.84, 1.3, 22.8], [4.33, 10.65, 24.51], [4.99, 4.45, 24.39], [5.79, 7.79, 7.67], [3.86, 6.69, 7.06], [3.86, 5.47, 9.09], [5.79, 9.56, 9.18], [5.8, 8.18, 11.12], [3.86, 6.81, 11.08], [3.86, 5.46, 13.03], [5.8, 9.56, 13.03], [5.8, 8.2, 14.96], [3.86, 6.83, 14.96], [3.86, 5.46, 16.89], [5.8, 9.56, 16.89], [5.8, 8.2, 18.82], [3.86, 6.83, 18.82], [3.9, 5.35, 20.66], [5.8, 9.63, 20.74], [5.85, 8.12, 22.53], [3.81, 7.01, 22.27], [3.34, 6.09, 24.28], [6.25, 9.41, 24.39], [0.37, 6.17, 38.8], [0.19, 7.6, 39.02], [6.99, 7.93, 37.81], [5.73, 7.01, 37.79], [4.84, 7.32, 36.46], [0.13, 7.62, 36.48], [7.0, 7.93, 35.22], [5.71, 7.02, 35.22], [0.56, 6.11, 33.94], [0.13, 7.62, 33.94], [7.0, 7.93, 32.66], [5.71, 7.02, 32.66], [4.85, 7.32, 31.39], [0.13, 7.62, 31.39], [7.0, 7.93, 30.11], [5.71, 7.02, 30.11], [4.85, 7.33, 28.87], [0.14, 7.62, 28.83], [7.04, 7.93, 27.53], [5.75, 7.01, 27.53], [4.71, 7.4, 26.53], [0.24, 7.58, 26.29], [1.23, 8.6, 38.8], [1.05, 10.03, 39.02], [0.12, 10.36, 37.81], [6.59, 9.44, 37.79], [5.7, 9.75, 36.46], [0.98, 10.05, 36.48], [0.13, 10.36, 35.22], [6.57, 9.45, 35.22], [1.42, 8.53, 33.94], [0.99, 10.05, 33.94], [0.13, 10.36, 32.66], [6.57, 9.45, 32.66], [5.71, 9.75, 31.39], [0.99, 10.05, 31.39], [0.13, 10.36, 30.11], [6.57, 9.45, 30.11], [5.71, 9.74, 28.85], [0.99, 10.05, 28.84], [0.1, 10.36, 27.59], [6.6, 9.43, 27.55], [5.69, 9.69, 26.32], [0.95, 10.13, 26.36], [4.67, 7.38, 38.8], [4.48, 8.82, 39.02], [3.56, 9.14, 37.81], [2.3, 8.22, 37.79], [1.41, 8.54, 36.46], [4.42, 8.84, 36.48], [3.56, 9.14, 35.22], [2.27, 8.23, 35.22], [4.85, 7.32, 33.94], [4.42, 8.84, 33.94], [3.56, 9.14, 32.66], [2.27, 8.23, 32.66], [1.42, 8.53, 31.39], [4.42, 8.84, 31.39], [3.56, 9.14, 30.11], [2.27, 8.23, 30.11], [1.42, 8.53, 28.83], [4.42, 8.84, 28.85], [3.57, 9.13, 27.56], [2.3, 8.24, 27.51], [1.39, 8.61, 26.26], [4.47, 8.81, 26.39], [2.09, 0.1, 38.8], [1.9, 1.53, 39.02], [0.98, 1.86, 37.81], [7.45, 0.94, 37.79], [6.56, 1.25, 36.46], [1.84, 1.55, 36.48], [0.99, 1.86, 35.22], [7.43, 0.95, 35.22], [2.27, 0.04, 33.94], [1.84, 1.55, 33.94], [0.99, 1.86, 32.66], [7.43, 0.95, 32.66], [6.57, 1.25, 31.39], [1.84, 1.55, 31.39], [0.99, 1.86, 30.11], [7.43, 0.95, 30.11], [6.55, 1.25, 28.88], [1.84, 1.55, 28.84], [0.97, 1.85, 27.57], [7.42, 0.94, 27.55], [6.37, 1.32, 26.54], [1.9, 1.52, 26.29], [5.53, 9.81, 38.8], [5.34, 0.32, 39.02], [4.41, 0.64, 37.81], [3.15, 10.65, 37.79], [2.27, 0.04, 36.46], [5.28, 0.34, 36.48], [4.42, 0.64, 35.22], [3.13, 10.66, 35.22], [5.71, 9.75, 33.94], [5.28, 0.34, 33.94], [4.42, 0.64, 32.66], [3.13, 10.66, 32.66], [2.27, 0.04, 31.39], [5.28, 0.34, 31.39], [4.42, 0.64, 30.11], [3.13, 10.66, 30.11], [2.26, 0.03, 28.88], [5.27, 0.34, 28.83], [4.41, 0.63, 27.55], [3.14, 10.65, 27.55], [2.1, 0.11, 26.55], [5.27, 0.33, 26.28], [2.95, 2.53, 38.8], [2.76, 3.96, 39.02], [1.84, 4.29, 37.81], [0.58, 3.37, 37.79], [7.42, 3.68, 36.46], [2.7, 3.98, 36.48], [1.84, 4.29, 35.22], [0.56, 3.37, 35.22], [3.13, 2.46, 33.94], [2.7, 3.98, 33.94], [1.84, 4.29, 32.66], [0.56, 3.37, 32.66], [7.43, 3.68, 31.39], [2.7, 3.98, 31.39], [1.84, 4.29, 30.11], [0.56, 3.37, 30.11], [7.42, 3.68, 28.88], [2.72, 3.98, 28.82], [1.87, 4.29, 27.57], [0.61, 3.37, 27.55], [7.31, 3.71, 26.55], [2.73, 3.93, 26.22], [6.38, 1.31, 38.8], [6.2, 2.75, 39.02], [5.27, 3.07, 37.81], [4.01, 2.15, 37.79], [3.13, 2.47, 36.46], [6.14, 2.77, 36.48], [5.28, 3.07, 35.22], [3.99, 2.16, 35.22], [6.57, 1.25, 33.94], [6.14, 2.77, 33.94], [5.28, 3.07, 32.66], [3.99, 2.16, 32.66], [3.13, 2.46, 31.39], [6.14, 2.77, 31.39], [5.28, 3.07, 30.11], [3.99, 2.16, 30.11], [3.13, 2.46, 28.88], [6.14, 2.77, 28.85], [5.29, 3.07, 27.56], [4.01, 2.16, 27.52], [2.95, 2.48, 26.52], [6.25, 2.74, 26.34], [3.81, 4.96, 38.8], [3.62, 6.39, 39.02], [2.7, 6.72, 37.81], [1.44, 5.8, 37.79], [0.55, 6.11, 36.46], [3.56, 6.41, 36.48], [2.7, 6.71, 35.22], [1.42, 5.8, 35.22], [3.99, 4.89, 33.94], [3.56, 6.41, 33.94], [2.7, 6.71, 32.66], [1.42, 5.8, 32.66], [0.56, 6.11, 31.39], [3.56, 6.41, 31.39], [2.7, 6.71, 30.11], [1.42, 5.8, 30.11], [0.56, 6.12, 28.89], [3.58, 6.41, 28.81], [2.73, 6.73, 27.52], [1.5, 5.79, 27.54], [0.48, 6.2, 26.57], [3.67, 6.37, 26.2], [7.24, 3.74, 38.8], [7.06, 5.18, 39.02], [6.13, 5.5, 37.81], [4.87, 4.58, 37.79], [3.99, 4.89, 36.46], [6.99, 5.2, 36.48], [6.14, 5.5, 35.22], [4.85, 4.59, 35.22], [7.43, 3.68, 33.94], [7.0, 5.2, 33.94], [6.14, 5.5, 32.66], [4.85, 4.59, 32.66], [3.99, 4.89, 31.39], [7.0, 5.2, 31.39], [6.14, 5.5, 30.11], [4.85, 4.59, 30.11], [4.0, 4.9, 28.84], [7.01, 5.2, 28.84], [6.13, 5.51, 27.57], [4.88, 4.57, 27.54], [4.09, 4.84, 26.25], [7.1, 5.2, 26.37]], "relaxed_positions_A": [[1.93, 2.33, 7.67], [7.72, 1.22, 7.06], [7.73, 0.0, 9.09], [1.93, 4.1, 9.18], [1.93, 2.72, 11.12], [0.0, 1.34, 11.08], [0.0, 0.0, 13.03], [1.93, 4.1, 13.03], [1.93, 2.73, 14.96], [0.0, 1.37, 14.96], [0.0, 0.0, 16.89], [1.93, 4.1, 16.89], [1.93, 2.73, 18.82], [0.0, 1.37, 18.82], [7.64, 0.08, 20.82], [1.97, 4.04, 20.77], [1.89, 2.73, 22.74], [0.02, 1.34, 22.88], [0.7, 10.55, 24.45], [1.17, 4.12, 24.49], [1.93, 7.79, 7.67], [7.72, 6.69, 7.06], [7.73, 5.47, 9.09], [1.93, 9.56, 9.18], [1.93, 8.18, 11.12], [0.0, 6.81, 11.08], [0.0, 5.46, 13.03], [1.93, 9.56, 13.03], [1.93, 8.2, 14.96], [0.0, 6.83, 14.96], [0.0, 5.46, 16.89], [1.93, 9.56, 16.89], [1.93, 8.2, 18.82], [0.0, 6.83, 18.82], [0.03, 5.41, 20.73], [1.86, 9.69, 20.66], [1.91, 8.23, 22.44], [-0.04, 6.88, 22.55], [7.08, 5.53, 24.37], [2.62, 9.22, 24.45], [5.79, 2.33, 7.67], [3.86, 1.22, 7.06], [3.86, 0.0, 9.09], [5.79, 4.1, 9.18], [5.8, 2.72, 11.12], [3.86, 1.34, 11.08], [3.86, 0.0, 13.03], [5.8, 4.1, 13.03], [5.8, 2.73, 14.96], [3.86, 1.37, 14.96], [3.86, 0.0, 16.89], [5.8, 4.1, 16.89], [5.8, 2.73, 18.82], [3.86, 1.37, 18.82], [3.83, 0.06, 20.79], [5.85, 4.01, 20.82], [5.73, 2.75, 22.86], [3.86, 1.34, 22.82], [4.55, 10.75, 24.53], [5.05, 4.44, 24.42], [5.79, 7.79, 7.67], [3.86, 6.69, 7.06], [3.86, 5.47, 9.09], [5.79, 9.56, 9.18], [5.8, 8.18, 11.12], [3.86, 6.81, 11.08], [3.86, 5.46, 13.03], [5.8, 9.56, 13.03], [5.8, 8.2, 14.96], [3.86, 6.83, 14.96], [3.86, 5.46, 16.89], [5.8, 9.56, 16.89], [5.8, 8.2, 18.82], [3.86, 6.83, 18.82], [3.91, 5.37, 20.7], [5.73, 9.6, 20.74], [5.73, 8.12, 22.57], [3.73, 6.85, 22.49], [3.11, 5.69, 24.46], [6.43, 9.4, 24.4], [0.66, 6.19, 38.82], [0.47, 7.63, 39.03], [7.27, 7.95, 37.82], [6.01, 7.03, 37.81], [5.13, 7.34, 36.48], [0.41, 7.65, 36.5], [7.28, 7.95, 35.23], [5.99, 7.04, 35.23], [0.84, 6.13, 33.95], [0.41, 7.65, 33.95], [7.28, 7.95, 32.68], [5.99, 7.04, 32.68], [5.13, 7.34, 31.4], [0.41, 7.65, 31.4], [7.28, 7.95, 30.13], [5.99, 7.04, 30.13], [5.12, 7.35, 28.87], [0.4, 7.64, 28.85], [7.28, 7.96, 27.51], [5.98, 7.03, 27.53], [4.92, 7.4, 26.51], [0.49, 7.64, 26.29], [1.51, 8.62, 38.82], [1.33, 10.05, 39.03], [0.4, 10.38, 37.82], [6.87, 9.46, 37.81], [5.98, 9.77, 36.48], [1.27, 10.07, 36.5], [0.41, 10.38, 35.23], [6.85, 9.47, 35.23], [1.7, 8.56, 33.95], [1.27, 10.07, 33.95], [0.41, 10.38, 32.68], [6.85, 9.47, 32.68], [5.99, 9.77, 31.4], [1.27, 10.07, 31.4], [0.41, 10.38, 30.13], [6.85, 9.47, 30.13], [5.98, 9.76, 28.85], [1.25, 10.08, 28.87], [0.35, 10.39, 27.59], [6.84, 9.46, 27.56], [5.9, 9.7, 26.32], [1.21, 10.17, 26.38], [4.95, 7.41, 38.82], [4.76, 8.84, 39.03], [3.84, 9.17, 37.82], [2.58, 8.25, 37.81], [1.69, 8.56, 36.48], [4.7, 8.86, 36.5], [3.84, 9.16, 35.23], [2.56, 8.25, 35.23], [5.13, 7.34, 33.95], [4.7, 8.86, 33.95], [3.84, 9.16, 32.68], [2.56, 8.25, 32.68], [1.7, 8.56, 31.4], [4.7, 8.86, 31.4], [3.84, 9.16, 30.13], [2.56, 8.25, 30.13], [1.69, 8.55, 28.84], [4.69, 8.86, 28.87], [3.82, 9.15, 27.57], [2.55, 8.26, 27.54], [1.64, 8.65, 26.27], [4.69, 8.81, 26.4], [2.37, 0.12, 38.82], [2.19, 1.56, 39.03], [1.26, 1.88, 37.82], [7.73, 0.96, 37.81], [6.84, 1.27, 36.48], [2.12, 1.58, 36.5], [1.27, 1.88, 35.23], [7.71, 0.97, 35.23], [2.56, 0.06, 33.95], [2.13, 1.58, 33.95], [1.27, 1.88, 32.68], [7.71, 0.97, 32.68], [6.85, 1.27, 31.4], [2.13, 1.58, 31.4], [1.27, 1.88, 30.13], [7.71, 0.97, 30.13], [6.83, 1.28, 28.87], [2.12, 1.58, 28.86], [1.23, 1.9, 27.55], [7.67, 0.97, 27.57], [6.65, 1.37, 26.5], [2.18, 1.56, 26.33], [5.81, 9.84, 38.82], [5.62, 0.34, 39.03], [4.7, 0.67, 37.82], [3.44, 10.67, 37.81], [2.55, 0.06, 36.48], [5.56, 0.36, 36.5], [4.7, 0.67, 35.23], [3.41, 10.68, 35.23], [5.99, 9.77, 33.95], [5.56, 0.36, 33.95], [4.7, 0.67, 32.68], [3.41, 10.68, 32.68], [2.56, 0.06, 31.4], [5.56, 0.36, 31.4], [4.7, 0.67, 30.13], [3.41, 10.68, 30.13], [2.54, 0.06, 28.88], [5.55, 0.36, 28.85], [4.68, 0.66, 27.56], [3.41, 10.67, 27.57], [2.37, 0.15, 26.56], [5.52, 0.35, 26.28], [3.23, 2.55, 38.82], [3.04, 3.98, 39.03], [2.12, 4.31, 37.82], [0.86, 3.39, 37.81], [7.7, 3.7, 36.48], [2.98, 4.0, 36.5], [2.13, 4.31, 35.23], [0.84, 3.4, 35.23], [3.41, 2.49, 33.95], [2.98, 4.0, 33.95], [2.13, 4.31, 32.68], [0.84, 3.4, 32.68], [7.71, 3.7, 31.4], [2.98, 4.0, 31.4], [2.13, 4.31, 30.13], [0.84, 3.4, 30.13], [7.71, 3.7, 28.85], [3.0, 4.01, 28.87], [2.15, 4.3, 27.56], [0.87, 3.41, 27.57], [7.74, 3.74, 26.3], [3.07, 3.95, 26.41], [6.67, 1.34, 38.82], [6.48, 2.77, 39.03], [5.55, 3.09, 37.82], [4.29, 2.17, 37.81], [3.41, 2.49, 36.48], [6.42, 2.79, 36.5], [5.56, 3.09, 35.23], [4.27, 2.18, 35.23], [6.85, 1.27, 33.95], [6.42, 2.79, 33.95], [5.56, 3.09, 32.68], [4.27, 2.18, 32.68], [3.41, 2.49, 31.4], [6.42, 2.79, 31.4], [5.56, 3.09, 30.13], [4.27, 2.18, 30.13], [3.41, 2.49, 28.88], [6.43, 2.79, 28.86], [5.61, 3.09, 27.53], [4.31, 2.17, 27.56], [3.25, 2.54, 26.56], [6.53, 2.77, 26.3], [4.09, 4.98, 38.82], [3.9, 6.41, 39.03], [2.98, 6.74, 37.82], [1.72, 5.82, 37.81], [0.83, 6.13, 36.48], [3.84, 6.43, 36.5], [2.98, 6.74, 35.23], [1.7, 5.83, 35.23], [4.27, 4.91, 33.95], [3.84, 6.43, 33.95], [2.98, 6.74, 32.68], [1.7, 5.83, 32.68], [0.84, 6.13, 31.4], [3.84, 6.43, 31.4], [2.98, 6.74, 30.13], [1.7, 5.83, 30.13], [0.83, 6.14, 28.87], [3.85, 6.43, 28.84], [2.97, 6.74, 27.53], [1.73, 5.82, 27.56], [0.72, 6.24, 26.54], [3.87, 6.36, 26.24], [7.52, 3.76, 38.82], [7.34, 5.2, 39.03], [6.41, 5.52, 37.82], [5.15, 4.6, 37.81], [4.27, 4.92, 36.48], [7.28, 5.22, 36.5], [6.42, 5.52, 35.23], [5.13, 4.61, 35.23], [7.71, 3.7, 33.95], [7.28, 5.22, 33.95], [6.42, 5.52, 32.68], [5.13, 4.61, 32.68], [4.27, 4.91, 31.4], [7.28, 5.22, 31.4], [6.42, 5.52, 30.13], [5.13, 4.61, 30.13], [4.29, 4.91, 28.85], [7.29, 5.23, 28.85], [6.42, 5.53, 27.55], [5.19, 4.59, 27.57], [4.3, 4.81, 26.35], [7.33, 5.28, 26.33]], "largest_force_eV_per_A": 0.144}, "run_times": ["structure search with the learned potential PET-MAD and D3 (278 atoms): 1,112 s on 16 vCPUs (AMD EPYC).", "r²SCAN+rVV10 potentials and edges of a bulk crystal in our DFT code, 2 runs (2 atoms): 5 to 12 s each on 16 vCPUs (AMD EPYC).", "HSE06 band edges of a bulk crystal in our DFT code, 2 runs (2 atoms): 4 to 6 s each on 16 vCPUs (AMD EPYC).", "r²SCAN+rVV10 relaxation of a slab in our DFT code, 4 runs (80 to 278 atoms): 54 to 1,165 s each on 16 vCPUs (AMD EPYC).", "r²SCAN+rVV10 single point of a slab in our DFT code, 3 runs (80 to 278 atoms): 21 to 225 s each on 16 vCPUs (AMD EPYC)."]}